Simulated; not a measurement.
{"series": "The size of La on a site of Zr in crystals with a gap, at the charge -1", "what_changes": "the host", "about": "These values are gathered from the members' own records, and the series may have further members that aren't given here. A pair of members is compared in the methods that have both. The methods disagree on it if two put it in opposite orders, each by more than any stated margin, and it's otherwise too close to tell if one is within that margin. Signs are counted likewise. A percentage is null where the mean size is within the margin. Agreement between methods doesn't show that they're right.", "quantities": [{"quantity": "the relaxation volume with the Fermi level tied to the valence band's edge, in Å³", "methods_and_checks": ["Plane-wave PAW DFT, from supercells' stresses, with each method on its own lattice. Against measurements, and as a share of their mean size, HSE06 missed the volumes of 12 dopants in Si, Ge, GaAs and diamond by 20% on average, the pressure shifts of 16 levels in Si, Ge, GaAs and InP by 19%, and the traceless dipoles of 6 defects in Si and diamond by 26%, with every clear sign right. Most of those levels' shifts are largely the band's own. No other host was checked, and so no oxide or nitride."], "members": [{"member": "monoclinic ZrO2", "HSE06": 13.8, "DD-r²SCAN": 13.9, "r²SCAN": 13.9}, {"member": "polar Hf0.5Zr0.5O2 with its cations ordered", "HSE06": 14.0, "DD-r²SCAN": 13.8, "r²SCAN": 13.8}, {"member": "zircon-type ZrSiO4", "HSE06": 17.8, "DD-r²SCAN": 17.6, "r²SCAN": 17.7, "HSEsol": 17.1}], "agreement": {"margin": 0.7, "all methods": {"on_each_member's_sign": {"agree": 3, "disagree": 0}, "on_each_pair's_order": {"agree": 2, "disagree": 0, "too_close_to_tell": 1}}, "DD-r²SCAN against HSE06": {"on_each_member's_sign": {"agree": 3, "disagree": 0}, "on_each_pair's_order": {"agree": 2, "disagree": 0, "too_close_to_tell": 1}, "mean_difference": -0.1, "mean_absolute_difference_as_percent_of_the_mean_size": 1.1, "mean_absolute_difference_in_changes_between_members_as_percent_of_their_mean_size": 7.5}, "r²SCAN against HSE06": {"on_each_member's_sign": {"agree": 3, "disagree": 0}, "on_each_pair's_order": {"agree": 2, "disagree": 0, "too_close_to_tell": 1}, "mean_difference": -0.0667, "mean_absolute_difference_as_percent_of_the_mean_size": 0.9, "mean_absolute_difference_in_changes_between_members_as_percent_of_their_mean_size": 7.5}}}]}